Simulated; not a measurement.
{"series": "Adsorption of trimethylsilyl compounds, Me3SiX, on fluorinated bixbyite In₂O₃(111), with 3.4 bridging F per nm²", "what_changes": "the group X", "about": "These values are gathered from the members' own records, and the series may have further members that aren't given here. A pair of members is compared in the methods that have both. The methods disagree on it if two put it in opposite orders, each by more than any stated margin, and it's otherwise too close to tell if one is within that margin. Signs are counted likewise. A percentage is null where the mean size is within the margin. Agreement between methods doesn't show that they're right.", "quantities": [{"quantity": "adsorption energy, in eV", "methods_and_checks": ["Plane-wave PAW DFT, with one adsorbate in a periodic slab's cell. A learned potential proposed the poses, r²SCAN+rVV10 relaxed the best, and the other functionals took its lowest structure, which they relaxed again on metals and left as it was elsewhere, so another form may be lower in them. Each value is for the lowest structure found in which the adsorbate stays whole, counted from the clean slab and the free adsorbate, and is negative for binding. A member that reacted in every start, or in effect in its lowest structure, is missing. Reactions weren't searched for and no barrier was calculated, so a member with no remark on a lower product may be only metastable too. Members can also differ in their cell, as each one's coverage shows, and unlike surfaces in their slab's thickness and in how fully they're ended."], "members": [{"member": "SiHMe3", "note": "0.6 per nm²; H partly bonded to the surface's In at 2.05 Å; the search also met a lower product of a reaction, at -1.60 eV in r²SCAN+rVV10; that product may have a partly filled band, so its energy may depend more than usual on the coverage; its class is unchecked against measurements; its own record has a doubt", "r²SCAN+rVV10": -0.88, "rev-vdW-DF2": -0.72, "RPBE-D3": -0.7, "HSE06-D3": -0.96, "ωB97M-V": -0.85}, {"member": "SiMe4", "note": "0.6 per nm²; no bond to the surface; its class is unchecked against measurements; its own record has a doubt", "r²SCAN+rVV10": -0.71, "rev-vdW-DF2": -0.52, "RPBE-D3": -0.5, "HSE06-D3": -0.79, "ωB97M-V": -0.71}, {"member": "SiMe3Cl", "note": "0.6 per nm²; Cl bonded to the surface's In at 2.80 Å; the search also met a lower product of a reaction, at -1.99 eV in r²SCAN+rVV10; its class is unchecked against measurements", "r²SCAN+rVV10": -0.93, "rev-vdW-DF2": -0.78, "RPBE-D3": -0.77, "HSE06-D3": -1.01, "ωB97M-V": -0.95}, {"member": "SiMe3(NMe2)", "note": "0.6 per nm²; N bonded to the surface's In at 2.52 Å; its class is unchecked against measurements; its own record has a doubt", "r²SCAN+rVV10": -1.38, "rev-vdW-DF2": -1.08, "RPBE-D3": -1.06, "HSE06-D3": -1.37, "ωB97M-V": -1.41}, {"member": "SiMe3(NHSiMe3)", "note": "0.6 per nm²; N partly bonded to the surface's In at 2.65 Å, hydrogen-bonded; its class is unchecked against measurements", "r²SCAN+rVV10": -1.17, "rev-vdW-DF2": -0.81, "RPBE-D3": -0.78, "HSE06-D3": -1.28, "ωB97M-V": -1.2}], "agreement": {"margin": 0.05, "all methods": {"on_each_member's_sign": {"agree": 5, "disagree": 0}, "on_each_pair's_order": {"agree": 8, "disagree": 0, "too_close_to_tell": 2}}, "rev-vdW-DF2 against r²SCAN+rVV10": {"on_each_member's_sign": {"agree": 5, "disagree": 0}, "on_each_pair's_order": {"agree": 8, "disagree": 0, "too_close_to_tell": 2}, "mean_difference": 0.232, "mean_absolute_difference_as_percent_of_the_mean_size": 22.9, "mean_absolute_difference_in_changes_between_members_as_percent_of_their_mean_size": 34.4}, "RPBE-D3 against r²SCAN+rVV10": {"on_each_member's_sign": {"agree": 5, "disagree": 0}, "on_each_pair's_order": {"agree": 8, "disagree": 0, "too_close_to_tell": 2}, "mean_difference": 0.252, "mean_absolute_difference_as_percent_of_the_mean_size": 24.9, "mean_absolute_difference_in_changes_between_members_as_percent_of_their_mean_size": 36.8}, "HSE06-D3 against r²SCAN+rVV10": {"on_each_member's_sign": {"agree": 5, "disagree": 0}, "on_each_pair's_order": {"agree": 9, "disagree": 0, "too_close_to_tell": 1}, "mean_difference": -0.068, "mean_absolute_difference_as_percent_of_the_mean_size": 7.1, "mean_absolute_difference_in_changes_between_members_as_percent_of_their_mean_size": 14.7}, "ωB97M-V against r²SCAN+rVV10": {"on_each_member's_sign": {"agree": 5, "disagree": 0}, "on_each_pair's_order": {"agree": 9, "disagree": 0, "too_close_to_tell": 1}, "mean_difference": -0.01, "mean_absolute_difference_as_percent_of_the_mean_size": 2.2, "mean_absolute_difference_in_changes_between_members_as_percent_of_their_mean_size": 9.2}}}]}